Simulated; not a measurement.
{"formula": "CaLaTi2O6", "space_group": "Pmn2_1", "property": "magnetic ground state among collinear orders", "method": {"name": "r²SCAN", "program": "dft", "known_error": "On oxides and halides that come out as metals without a U in our tests, it told rightly whether a magnet has a net moment or is an antiferromagnet in 25 of 44, and gave moments to 32 of 38 that have no magnetic order. Its competing phases and elements may have used any of our builds. Put on one zero, their energies agreed within 0.13 meV per atom in nine of ten, but about one magnetic run in fifty ended in another state."}, "notes": ["The moments are spins alone, and a site's is that within a sphere whose radius is about 0.4 of its atom's shortest bond.", "The polarisation is averaged over about 0.1 eV.", "Without a U, r²SCAN can turn an insulating oxide or halide with moments into a metal.", "r²SCAN can give a metal moments that are too large, or that the real one lacks, and can choose the wrong order."], "caution": "Some of these results are doubtful; see the notes after them.", "values": {"magnetic_order": "ferromagnetic", "kind_of_order_is_decided_in_this_method": false, "net_moment_μB_per_formula_unit": 0.93, "magnetisation_T": 0.092, "site_moments_μB": {"Ti": 0.32}, "spin_polarisation_at_fermi_level_percent": 54, "list_of_orders": [{"order": "parallel spins", "energy_meV_per_magnetic_atom": 0}, {"order": "spins opposed in none of the Ti–Ti pairs at 3.87 Å, 2/5 at 3.89 Å and all at 5.48 Å (0.2 μB on Ti)", "energy_meV_per_magnetic_atom": 6.5}, {"order": "spins opposed in none of the Ti–Ti pairs at 3.87 Å, 2/5 at 3.89 Å and none at 5.48 Å (0.2 μB on Ti)", "energy_meV_per_magnetic_atom": 6.8}, {"order": "spins opposed in none of the Ti–Ti pairs at 3.87 Å, none at 3.89 Å and all at 5.48 Å (0.2 μB on only half of the Ti)", "energy_meV_per_magnetic_atom": 8.9}]}, "structure": {"cell": {"a": 7.771, "b": 5.527, "c": 5.48}, "sites": [["Ca", "2a", 0, 0.2086, 0], ["La", "2a", 0, 0.7204, 0.4873], ["Ti", "4b", 0.2491, 0.2505, 0.4921], ["O", "2a", 0, 0.2621, 0.5676], ["O", "2a", 0, 0.7675, 0.9276], ["O", "4b", 0.2108, 0.4613, 0.2026], ["O", "4b", 0.2155, 0.9664, 0.2763]], "relaxed_in": "r²SCAN", "starting_structure": "a guess, made by putting other elements into another crystal's structure, and relaxing or resizing it with learned potentials"}, "ground_state": {"method": "r²SCAN", "program": "dft", "energy_above_hull_meV_per_atom": 0}, "notes_on_the_results": {"notes": ["By their coarse meshes of k-points, the list's energies can be several meV off.", "The magnetic order is undecided, since the lowest states are too close to rank with confidence. One of them has opposed spins and no net moment, and the values are for another. The pairs that O bridges at over 140° are Ti–O–Ti at 3.87 Å (156°) and 3.89 Å (155 to 159°).", "This is the lowest state found from 14 collinear starts. The list's distances and energies, per Ti, are from rougher runs with fewer k-points, on the structure relaxed from parallel spins. With the full k-points, and relaxed only where that promised a gain, the best other state, which has no moments, lies 2.0 meV per Ti higher. An order that turns over less often, as with two layers up and two down, or unevenly, as with one spin in four, lies closer to parallel spins, at +1.2 meV per Ti with the full k-points, but isn't counted as the best other state. The list leaves out further states, from +9.5 up.", "It isn't a half-metal: the minority spin has a gap of 3.60 eV, but the Fermi level lies 0.11 eV above it."]}}